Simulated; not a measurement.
{"material": "P-4m2 AlGaAs₂(001) [zincblende (100)] on P4/nmm BiOBr(001)", "family": "junctions of semiconductors and insulators", "design": {"substrate": "BiOBr", "film": "AlGaAs2", "fit": 1}, "method": "One abrupt interface between two stoichiometric slabs in vacuum, at 0 K, with the film strained to the substrate. Indices are on the axes of each space group's standard setting. Each crystal was relaxed beforehand in r²SCAN+rVV10 in VASP. The learned potential PET-MAD ranked its faces and endings, and with D3 chose the arrangement, and but for magnetic metals and some other magnets set the film's thinning and inner displacements and each slab's far face, which DFT holds as they are. r²SCAN+rVV10 in our DFT code (PAW, 480 eV, dipole correction) relaxed up to 6 Å on each side of the interface, and the same atoms of each slab alone, for up to three pairs of endings. The values are those of the pair with the highest work of separation less the cost of its two cuts, which is the potential's less what the bare slabs gain in DFT. Band edges are those of the unstrained bulk crystals in HSE06, plus any spin–orbit shift, lined up by the atoms' potentials in each slab's middle, and followed to the interface along any field there. The spin–orbit shifts of BiOBr are HSE06's own, on that build. They're how far the whole zone's edges move, against the mean potential, when the coupling is turned on. The spin–orbit shifts of AlGaAs₂ are from r²SCAN in VASP.", "check_against_measurements": {"summary": "The valence offsets were compared with published measurements on 103 pairs, whatever face was measured, and the conduction offsets on 40, many of them derived from measured gaps. They were 0.91 and 0.93 eV off (root mean square). Half of the valence offsets were within 0.38 eV, but 19 missed by over 1 eV, and the worst by 3.9 eV. Sorted afterwards, those with a face that is said to be made neutral by a partly filled plane, or with a warning of a field, did no better than predicting no change, and those with a gap of over 6 eV were about 1.2 eV off. The work and the dipole are unchecked. About a fifth of the library was added after this comparison: most of its magnets, ordered alloys and semimetals, every crystal of over 24 atoms, and those with Pr, Nd or a noble gas.", "properties": {"valence offset": {"bar": "missed, with a mean error in a change of 0.92 eV, against a bar of 0.35 and 1.76 for predicting no change", "least_change_taken_as_resolved": "0.95 eV"}, "conduction offset": {"bar": "missed, with a mean error in a change of 0.70 eV, against a bar of 0.35 and 1.42 for predicting no change", "least_change_taken_as_resolved": "0.95 eV"}}}, "warnings": ["Under this face, AlGaAs₂'s ordered cell has planes with unlike shares of Ga and Al, where a random alloy's are alike. So its bare levels and the values belong to this ordering and ending, and needn't be the alloy's.", "AlGaAs₂ is a small ordered cell, which stands for a crystal whose mixed atoms are usually disordered. Its gap and band edges may differ from a random one's by a few tenths of an eV.", "Nothing tests how far the two crystals would react in time, or whether this interface could be grown. Other faces, endings or oxygen contents can give very different values."], "caution": "Some of these results are doubtful; see the notes after them.", "substrate": {"formula": "BiOBr", "space_group": "P4/nmm", "lattice_lengths_A": [3.926, 3.926, 8.146], "face": "(001)", "cells_in_the_ending": 1, "outer_planes_before_relaxing": "Br, Bi at 1.5 Å, O₂ at 2.8 Å", "on_the_relaxed_bare_face": "each element's outermost atom lies at a depth of 0.0 Å for Br, 1.6 Å for Bi and 2.8 Å for O", "hse06_gap_eV": 2.68, "r2scan_rvv10_gap_without_spin_orbit_coupling_eV": 2.52, "spin_orbit_coupling_included": true, "bare_ionisation_energy_eV": 7.82, "bare_electron_affinity_eV": 5.14}, "film": {"formula": "AlGaAs2", "space_group": "P-4m2", "lattice_lengths_A": [3.996, 3.996, 5.672], "face": "(001)", "cells_in_the_ending": 2, "outer_planes_before_relaxing": "Ga, As₂ at 1.4 Å, Al₂ at 2.8 Å", "on_the_relaxed_bare_face": "each element's outermost atom lies at a depth of 0.0 Å for Ga, 0.1 Å for As and 1.6 Å for Al", "note": "The lattice lengths are the unstrained crystal's, and the bare levels the strained film's.", "hse06_gap_eV": 1.75, "r2scan_rvv10_gap_without_spin_orbit_coupling_eV": 1.46, "spin_orbit_coupling_included": true, "bare_ionisation_energy_eV": 5.11, "bare_electron_affinity_eV": 3.36}, "fit": "2 cells of AlGaAs₂(001) on 2 of BiOBr(001), with [110] along [110], in 30.8 Å² and 68 atoms; the film is strained by −1.8% and −1.8% in the plane and +1.7% along its normal", "values": {"valence_offset_eV": null, "conduction_offset_eV": null, "work_of_separation_J_per_m2": 0.36, "shortest_distance_across_A": 3.13, "interface_dipole_eV": null, "alignment": null}, "standard_errors": {"valence_offset_eV": null, "conduction_offset_eV": null, "interface_dipole_eV": null}, "definitions": {"valence_offset_eV": "The film's valence edge less the substrate's.", "conduction_offset_eV": "The film's conduction edge less the substrate's.", "work_of_separation_J_per_m2": "The energy to part the interface into two relaxed slabs, with the film still strained.", "shortest_distance_across_A": "The shortest distance between an atom of the substrate and one of the film.", "interface_dipole_eV": "How far joining raises the film's levels against the substrate's, from where a common vacuum level puts them.", "standard_errors": "Rough allowances for tied endings, a field in a slab, charge in r²SCAN's bands or a semimetal's gap on the k-mesh. They aren't statistical, and leave out the method's own error."}, "search": ["the learned potential PET-MAD, with D3's dispersion, relaxed 32 placings, and has a work of separation of 0.46 J/m² for this one", "BiOBr ends, before relaxing and in one cell of its face, in Br, Bi at 1.5 Å, O₂ at 2.8 Å", "AlGaAs₂(001) is made neutral by a partly filled outer plane, and ends, before relaxing and in 2 cells of its face, in Ga, As₂ at 1.4 Å, Al₂ at 2.8 Å", "AlGaAs₂'s indices are on its ordered cell's axes, and its (001) is the (100) face of its parent zincblende"], "other_endings": [], "bonding": "shortest distance across 3.13 Å (Ga–Br, the film's atom first); contacts within 1.17 times their covalent radii and 0.7 Å of both atoms' shortest: none", "structure": {"cell_A": [[3.926, 3.926, 0.0], [-3.926, 3.926, 0.0], [0.0, 0.0, 60.48]], "symbols": "Br Bi O O Bi Br Br Bi O O Bi Br Br Bi O O Bi Br Br Bi O O Bi Br Br Bi O O Bi Br Br Bi O O Bi Br Ga As As Al Al As As Ga Ga As As Al Al As As Ga Ga As As Al Al As As Ga Ga As As Al Al As As Ga", "substrate_atoms": 36, "positions_from_the_learned_potential_A": [[-1.97, 3.93, 7.74], [-0.01, 1.96, 9.33], [3.92, 3.93, 10.57], [1.96, 1.96, 10.57], [-1.97, 3.93, 11.82], [-0.0, 1.96, 13.36], [-1.96, 3.93, 15.91], [-0.0, 1.96, 17.46], [0.0, 0.0, 18.71], [1.96, 1.96, 18.71], [-1.96, 3.93, 19.96], [-0.0, 1.96, 21.5], [-1.96, 3.93, 24.06], [0.01, 1.97, 25.56], [3.92, 3.93, 26.82], [1.96, 1.97, 26.82], [-1.96, 3.91, 28.04], [-0.07, 1.96, 29.64], [1.96, 3.93, 7.74], [-0.01, 5.89, 9.33], [-0.0, 3.93, 10.57], [1.96, 5.89, 10.57], [1.96, 3.93, 11.82], [-0.0, 5.89, 13.36], [1.96, 3.93, 15.91], [-0.0, 5.89, 17.46], [-0.0, 3.93, 18.71], [1.96, 5.89, 18.71], [1.96, 3.93, 19.96], [-0.0, 5.89, 21.5], [1.96, 3.93, 24.06], [-0.02, 5.89, 25.55], [-0.0, 3.93, 26.82], [-1.96, 1.96, 26.82], [1.96, 3.94, 28.04], [0.07, 5.89, 29.64], [1.95, 1.96, 52.74], [-0.33, 1.96, 52.68], [0.3, 5.88, 52.68], [-0.01, 3.92, 51.16], [3.92, 3.92, 51.16], [1.95, 3.91, 49.7], [-1.97, 3.93, 49.7], [1.95, 1.95, 48.27], [1.95, 5.88, 48.27], [-0.01, 1.95, 46.82], [-0.01, 5.88, 46.82], [-0.01, 3.92, 45.38], [3.91, 3.92, 45.38], [1.95, 3.92, 43.94], [-1.98, 3.92, 43.94], [1.95, 1.95, 42.5], [1.95, 5.88, 42.5], [-0.01, 1.95, 41.06], [-0.01, 5.88, 41.06], [-0.01, 3.92, 39.62], [3.91, 3.92, 39.62], [1.95, 3.92, 38.17], [-1.98, 3.92, 38.17], [1.95, 1.96, 36.71], [1.95, 5.88, 36.73], [-0.02, 1.95, 35.29], [0.0, 5.88, 35.29], [-0.01, 3.92, 33.83], [-0.01, 7.84, 33.83], [1.95, 3.6, 32.36], [-1.98, 4.24, 32.35], [1.95, 5.88, 31.92]], "relaxed_positions_A": [[-1.97, 3.93, 7.74], [-0.01, 1.96, 9.33], [3.92, 3.93, 10.57], [1.96, 1.96, 10.57], [-1.97, 3.93, 11.82], [0.0, 1.96, 13.36], [-1.96, 3.93, 15.91], [0.0, 1.96, 17.46], [0.0, 0.0, 18.71], [1.96, 1.96, 18.71], [-1.96, 3.93, 19.96], [0.0, 1.96, 21.5], [-1.96, 3.93, 24.06], [0.0, 1.96, 25.59], [3.92, 3.92, 26.84], [1.96, 1.96, 26.84], [-1.96, 3.92, 28.07], [-0.03, 1.96, 29.61], [1.96, 3.93, 7.74], [-0.01, 5.89, 9.33], [-0.0, 3.93, 10.57], [1.96, 5.89, 10.57], [1.96, 3.93, 11.82], [0.0, 5.89, 13.36], [1.96, 3.93, 15.91], [0.0, 5.89, 17.46], [0.0, 3.93, 18.71], [1.96, 5.89, 18.71], [1.96, 3.93, 19.96], [0.0, 5.89, 21.5], [1.96, 3.93, 24.06], [-0.01, 5.89, 25.59], [-0.0, 3.93, 26.84], [-1.96, 1.96, 26.83], [1.96, 3.93, 28.07], [0.03, 5.89, 29.61], [1.96, 1.96, 52.75], [-0.32, 1.96, 52.68], [0.31, 5.88, 52.69], [-0.0, 3.92, 51.17], [3.92, 3.92, 51.17], [1.96, 3.91, 49.71], [-1.97, 3.93, 49.71], [1.96, 1.96, 48.28], [1.96, 5.88, 48.28], [-0.0, 1.96, 46.83], [-0.0, 5.88, 46.83], [-0.01, 3.92, 45.39], [3.92, 3.92, 45.39], [1.95, 3.92, 43.95], [-1.97, 3.92, 43.95], [1.96, 1.96, 42.51], [1.96, 5.88, 42.51], [-0.0, 1.96, 41.06], [-0.0, 5.88, 41.06], [-0.01, 3.92, 39.62], [3.92, 3.92, 39.62], [1.95, 3.92, 38.18], [-1.97, 3.92, 38.18], [1.96, 1.96, 36.74], [1.96, 5.88, 36.75], [-0.02, 1.96, 35.31], [0.0, 5.88, 35.31], [-0.01, 3.92, 33.86], [-0.01, 7.85, 33.86], [1.96, 3.61, 32.35], [-1.97, 4.23, 32.35], [1.96, 5.88, 32.08]], "largest_force_eV_per_A": 0.052}, "notes_on_the_results": {"warnings": ["AlGaAs₂'s bare levels, and so the dipole, are those of its partly filled plane, and may be far from a real surface's. So may the line-up, where the crystals hardly bond.", "Alone, the slab of AlGaAs₂ has rearranged, moving an atom of Ga by 1.2 Å, much as in the joined cell. Its bare levels are that slab's, and the work is measured against it.", "The comparison with measurements had no search of the whole zone, and took every spin–orbit shift from r²SCAN, so it doesn't test how the edges of BiOBr are found here."], "why_null": "Values of valence_offset_eV, conduction_offset_eV, interface_dipole_eV and alignment that aren't known to be sound are left out."}, "run_times": ["structure search with the learned potential PET-MAD and D3 (68 atoms): 135 s on 16 vCPUs (AMD EPYC).", "r²SCAN+rVV10 potentials and edges of a bulk crystal in our DFT code, 2 runs (4 to 6 atoms): 6 to 7 s each on 16 vCPUs (AMD EPYC, Intel Xeon).", "HSE06 band edges of a bulk crystal in our DFT code, 2 runs (4 to 6 atoms): 8 to 9 s each on 16 vCPUs (AMD EPYC).", "r²SCAN+rVV10 relaxation of a slab in our DFT code, 3 runs (32 to 68 atoms): 27 to 195 s each on 16 vCPUs (AMD EPYC).", "r²SCAN+rVV10 single point of a slab in our DFT code, 3 runs (32 to 68 atoms): 16 to 81 s each on 16 vCPUs (AMD EPYC, Intel Xeon).", "HSE06 band edges of BiOBr, at listed points and over the zone, in our DFT code (6 atoms): 13 s on 16 vCPUs (AMD EPYC).", "HSE06 band edges of BiOBr over the zone, without and with spin–orbit coupling, each started from r²SCAN, in our DFT code (6 atoms): 175 s on 16 vCPUs (Intel Xeon).", "HSE06 band edges of AlGaAs₂, at listed points and over the zone, in our DFT code (4 atoms): 11 s on 16 vCPUs (AMD EPYC)."]}